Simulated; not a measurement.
{"formula": "Cs2Na(NH2)3", "space_group": "P4_2/m", "property": "Bader charges", "method": {"name": "r²SCAN, with Bader's analysis of the density", "program": "our DFT code", "known_error": "In our tests on over 100 crystals, our DFT code's and VASP's mean charges of an element differed by 0.01 e in the median, and by about 0.3 e at most, in perchlorates, where our DFT code's match a calculation with all the electrons."}, "notes": ["A Bader charge is not an oxidation state: in a salt it's usually smaller, and in an alloy it also counts how the atoms share the space.", "Our own script averages the atoms' charges, and gives any maximum of the density on a bond between two like atoms of a non-metal or metalloid to those atoms.", "The remaining notes are on the crystal's structure and ground state.", "The gap in r²SCAN is typically 20 to 30% too narrow, by our tests."], "structure": {"cell": {"a": 7.708, "c": 13.255}, "sites": [["Cs", "2a", 0, 0, 0], ["Cs", "2f", 0.5, 0.5, 0.25], ["Cs", "4i", 0, 0.5, 0.1564], ["Na", "4j", 0.3682, 0.3398, 0], ["N", "4j", 0.2989, 0.6469, 0], ["N", "8k", 0.1961, 0.7221, 0.3491], ["H", "8k", 0.0817, 0.6615, 0.3669], ["H", "8k", 0.1567, 0.8125, 0.2974], ["H", "8k", 0.2698, 0.3089, 0.44]], "relaxed_in": "r²SCAN", "starting_structure": "a guess, made by putting other elements into another crystal's structure, and relaxing or resizing it with learned potentials"}, "values": {"mean_charges_e": {"Cs": 0.81, "Na": 0.86, "N": -1.35, "H": 0.26}, "mean_basin_volumes_Å3": {"Cs": 38.0, "Na": 9.4, "N": 21.6, "H": 6.8}}, "ground_state": {"method": "r²SCAN", "program": "our DFT code", "energy_above_hull_meV_per_atom": 0, "magnetic_order": "none"}, "notes_on_the_results": {"notes": ["The basins leave out 3% of the cell, where the density is under 0.001 electrons per bohr³."]}, "run_times": {"this_property": ["Our DFT code, r²SCAN single point with Bader charges (48 atoms, 75 k-points): 14 s on 16 vCPUs (Intel Xeon)."]}}